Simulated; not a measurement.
{"formula": "KSbO(OH)4", "space_group": "P-1", "property": "band gap", "method": {"name": "HSE06, without phonons or spin–orbit coupling, but for the values that name the coupling", "program": "dft", "known_error": "In our tests on crystals other than halides to which it gave 4 to 6 eV, HSE06 missed 14 measured band gaps by 0.4 eV on average, nearly always too narrow, and 28 edges of absorption by as much, either way."}, "notes": ["The change that spin–orbit coupling makes to the gap is from HSE06 made self-consistent with it.", "Coordinates of k are in the reciprocal axes of the conventional cell."], "values": {"band_gap_eV": 5.28, "gap_type": "indirect, but nearly direct", "valence_top_at": "zone-boundary point k = (0, 0.5, 0)", "conduction_bottom_at": "Γ", "least_direct_gap_eV": 5.3, "least_direct_gap_at": "Γ", "band_gap_with_spin_orbit_eV": 5.28, "least_direct_gap_with_spin_orbit_eV": 5.31}, "structure": {"cell": {"a": 5.915, "b": 6.436, "c": 7.17, "alpha": 96.22, "beta": 107.07, "gamma": 111.81}, "sites": [["K", "2i", 0.1906, 0.0386, 0.2805], ["Sb", "2i", 0.4707, 0.657, 0.1559], ["O", "2i", 0.2199, 0.6001, 0.2984], ["O", "2i", 0.2405, 0.7556, 0.9598], ["O", "2i", 0.2931, 0.3283, 0.9961], ["O", "2i", 0.3007, 0.4141, 0.6138], ["O", "2i", 0.3277, 0.0165, 0.6956], ["H", "2i", 0.0759, 0.623, 0.8758], ["H", "2i", 0.1527, 0.4125, 0.6468], ["H", "2i", 0.2743, 0.5437, 0.4187], ["H", "2i", 0.3145, 0.9187, 0.7924]], "relaxed_in": "r²SCAN", "starting_structure": "a guess, made by putting other elements into another crystal's structure, and relaxing or resizing it with learned potentials"}, "ground_state": {"method": "r²SCAN", "program": "dft", "energy_above_hull_meV_per_atom": 0, "band_gap_eV": 4.12, "band_gap_with_spin_orbit_eV": 4.13, "magnetic_order": "none"}, "run_times": {"this_property": ["HSE06 single point with band energies, 2 runs (22 atoms): 9 s (18 k-points, bands at 1 k-point) and 13 s (24 k-points, bands at 5 k-points) on 16 vCPUs (Intel Xeon).", "HSE06+SOC single point with band energies (22 atoms, 18 k-points, bands at 1 k-point): 49 s on 16 vCPUs (Intel Xeon).", "Together these used 19 vCPU-minutes."]}}